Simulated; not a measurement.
{"series": "Mn clusters on bare MgO(100)", "what_changes": "the number of atoms", "about": "These values are gathered from the members' own records, and the series may have further members that aren't given here. A pair of members is compared in the methods that have both. The methods disagree on it if two put it in opposite orders, each by more than any stated margin, and it's otherwise too close to tell if one is within that margin. Signs are counted likewise. A percentage is null where the mean size is within the margin. Agreement between methods doesn't show that they're right.", "quantities": [{"quantity": "binding of the last atom, against a lone adatom, in eV", "methods_and_checks": ["Slab DFT in our DFT code, on the lowest flat and heaped clusters that a search with learned potentials and DFT found. Each semilocal method relaxed those, and any hybrid's or VASP's values are single points. A positive binding is a gain. One that breaks or much stretches a bond of the slab counts as reacted, and is used only where no other was found, or where most clusters react. A cluster is heaped if an atom sits on top of others, or stands over 1.2 Å above one and clearly further from the slab, so an upright one counts. Any other is called flat, and can be tilted, puckered or even three-dimensional. Either may be a saddle. This method missed our own marks against measurements. In r²SCAN+rVV10, dimers' binding on metals had a median error of 47% (0.09 eV; always guessing the measured median gives 34%), too strong in 6 of 14, with the right sign in 10 of 11 changes over 0.1 eV. Lone atoms' binding, nearly all on metals, had a median error of 26% (0.53 eV; always guessing the measured median gives 15%), too strong in 21 of 26, with the right sign in 48 of 62 changes over 0.1 eV. Whether the flat cluster of six is the lower gave the observed wetting in 50 of 59 pairs, and wrongly said 'wets' in 9 and 'does not wet' in 0, while guessing that metals alone are wetted gets 50. No nitride, silica or passivated face was among these. The search can miss a form's lowest cluster, and the slab, its mesh or a sheet's cell can be too small. A search of twice the effort from another seed, on 25 random pairs whose surface mostly stays intact, ended over 0.1 eV lower for 8 of 129 structures and as much higher for 1 (by at most 1.2 eV, or 11% of that one's binding against free atoms). It found 6 forms that the first hadn't, and missed 3. With a denser mesh (and a metal one layer thicker) or a wider sheet, the binding per atom of 12 clusters of four against free atoms moved by at most 0.09 eV (2%). Heaped less flat moved by at most 0.11 eV (10% of its mean size), but for one case whose new search missed the lowest heap, by 2.0 eV."], "members": [{"member": "2 atoms", "r²SCAN+rVV10": 0.68, "PBEsol": 0.79, "rev-vdW-DF2": 0.57, "HSE06+D3(BJ)": 0.29}, {"member": "3 atoms", "r²SCAN+rVV10": 0.87, "PBEsol": 1.43, "rev-vdW-DF2": 1.19}, {"member": "4 atoms", "note": "Its own record lists doubts.", "r²SCAN+rVV10": 1.33, "PBEsol": 1.99, "rev-vdW-DF2": 1.66}, {"member": "5 atoms", "note": "Its own record lists doubts.", "r²SCAN+rVV10": 1.48, "PBEsol": 1.91, "rev-vdW-DF2": 1.59}, {"member": "6 atoms", "note": "Its own record lists doubts.", "r²SCAN+rVV10": 1.07, "PBEsol": 1.84, "rev-vdW-DF2": 1.44}], "agreement": {"margin": 0.05, "all methods": {"on_each_member's_sign": {"agree": 5, "disagree": 0}, "on_each_pair's_order": {"agree": 9, "disagree": 1}}, "PBEsol against r²SCAN+rVV10": {"on_each_member's_sign": {"agree": 5, "disagree": 0}, "on_each_pair's_order": {"agree": 9, "disagree": 1}, "mean_difference": 0.506, "mean_absolute_difference_as_percent_of_the_mean_size": 46.6, "mean_absolute_difference_in_changes_between_members_as_percent_of_their_mean_size": 75.2}, "rev-vdW-DF2 against r²SCAN+rVV10": {"on_each_member's_sign": {"agree": 5, "disagree": 0}, "on_each_pair's_order": {"agree": 9, "disagree": 1}, "mean_difference": 0.204, "mean_absolute_difference_as_percent_of_the_mean_size": 22.8, "mean_absolute_difference_in_changes_between_members_as_percent_of_their_mean_size": 57.3}}}, {"quantity": "heaped less flat, for the whole cluster (positive if flat is lower), in eV", "methods_and_checks": ["Slab DFT in our DFT code, on the lowest flat and heaped clusters that a search with learned potentials and DFT found. Each semilocal method relaxed those, and any hybrid's or VASP's values are single points. A positive binding is a gain. One that breaks or much stretches a bond of the slab counts as reacted, and is used only where no other was found, or where most clusters react. A cluster is heaped if an atom sits on top of others, or stands over 1.2 Å above one and clearly further from the slab, so an upright one counts. Any other is called flat, and can be tilted, puckered or even three-dimensional. Either may be a saddle. This method missed our own marks against measurements. In r²SCAN+rVV10, dimers' binding on metals had a median error of 47% (0.09 eV; always guessing the measured median gives 34%), too strong in 6 of 14, with the right sign in 10 of 11 changes over 0.1 eV. Lone atoms' binding, nearly all on metals, had a median error of 26% (0.53 eV; always guessing the measured median gives 15%), too strong in 21 of 26, with the right sign in 48 of 62 changes over 0.1 eV. Whether the flat cluster of six is the lower gave the observed wetting in 50 of 59 pairs, and wrongly said 'wets' in 9 and 'does not wet' in 0, while guessing that metals alone are wetted gets 50. No nitride, silica or passivated face was among these. The search can miss a form's lowest cluster, and the slab, its mesh or a sheet's cell can be too small. A search of twice the effort from another seed, on 25 random pairs whose surface mostly stays intact, ended over 0.1 eV lower for 8 of 129 structures and as much higher for 1 (by at most 1.2 eV, or 11% of that one's binding against free atoms). It found 6 forms that the first hadn't, and missed 3. With a denser mesh (and a metal one layer thicker) or a wider sheet, the binding per atom of 12 clusters of four against free atoms moved by at most 0.09 eV (2%). Heaped less flat moved by at most 0.11 eV (10% of its mean size), but for one case whose new search missed the lowest heap, by 2.0 eV."], "members": [{"member": "3 atoms", "r²SCAN+rVV10": 0.22, "PBEsol": -0.44, "rev-vdW-DF2": -0.4}, {"member": "4 atoms", "note": "Its own record lists doubts.", "r²SCAN+rVV10": -0.03, "PBEsol": -0.32, "rev-vdW-DF2": -0.34, "HSE06+D3(BJ)": 0.2}, {"member": "5 atoms", "note": "Its own record lists doubts.", "r²SCAN+rVV10": -0.86}, {"member": "6 atoms", "note": "Its own record lists doubts.", "r²SCAN+rVV10": -0.78, "rev-vdW-DF2": -1.35, "HSE06+D3(BJ)": 0.28}], "agreement": {"margin": 0.05, "all methods": {"on_each_member's_sign": {"agree": 0, "disagree": 3}, "on_each_pair's_order": {"agree": 1, "disagree": 2}}, "rev-vdW-DF2 against r²SCAN+rVV10": {"on_each_member's_sign": {"agree": 1, "disagree": 1, "too_close_to_tell": 1}, "on_each_pair's_order": {"agree": 2, "disagree": 1}, "mean_difference": -0.5, "mean_absolute_difference_as_percent_of_the_mean_size": 145.6, "mean_absolute_difference_in_changes_between_members_as_percent_of_their_mean_size": 31.0}, "PBEsol against r²SCAN+rVV10": {"on_each_member's_sign": {"agree": 0, "disagree": 1, "too_close_to_tell": 1}, "on_each_pair's_order": {"agree": 0, "disagree": 1}, "mean_difference": -0.475, "mean_absolute_difference_as_percent_of_the_mean_size": 380.0, "mean_absolute_difference_in_changes_between_members_as_percent_of_their_mean_size": 148.0}, "HSE06+D3(BJ) against r²SCAN+rVV10": {"on_each_member's_sign": {"agree": 0, "disagree": 1, "too_close_to_tell": 1}, "on_each_pair's_order": {"agree": 0, "disagree": 1}, "mean_difference": 0.645, "mean_absolute_difference_as_percent_of_the_mean_size": 159.3, "mean_absolute_difference_in_changes_between_members_as_percent_of_their_mean_size": 110.7}}}]}